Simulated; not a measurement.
{"series": "Ordered monolayers: R–NH₂ → RNH₂*; bare Re(0001); 5.08 molecules per nm²", "what_changes": "the tail", "about": "These values are gathered from the members' own records, and the series may have further members that aren't given here. A pair of members is compared in the methods that have both. The methods disagree on it if two put it in opposite orders, each by more than any stated margin, and it's otherwise too close to tell if one is within that margin. Signs are counted likewise. A percentage is null where the mean size is within the margin. Agreement between methods doesn't show that they're right.", "quantities": [{"quantity": "the energy of the equation, per molecule, in eV", "methods_and_checks": ["Plane-wave PAW DFT in VASP 6.6.1, at 0 K with no vibrations. rev-vdW-DF2 relaxed the structures, and r²SCAN+rVV10, optB88-vdW and BEEF-vdW are single points on those. These calculations missed our marks against measured monolayers, as their changes of work function are off by 69 to 87%, mostly too negative, and their energies are unchecked. A second, harder search of 55 random layers found a packing over 0.1 eV lower for 3 of them, by up to 0.3 eV (16%). It moved their changes of work function, which depend strongly on the packing, by about 0.14 eV (12%) on average, and by up to 1.6 eV."], "members": [{"member": "R = butyl", "rev-vdW-DF2": -1.2, "r²SCAN+rVV10": -1.27, "optB88-vdW": -1.3, "BEEF-vdW": -0.78}, {"member": "R = phenyl", "note": "This layer is overcrowded: in rev-vdW-DF2 that of 4.36 per nm², at -1.55 eV a molecule, is lower even per area. Not every molecule has a bond to the face, going by distances. A ring has leant over, and binds the metal through its own carbons, so its values are unlike an upright layer's, which in BEEF-vdW is often the lower.", "rev-vdW-DF2": -1.3, "r²SCAN+rVV10": -1.49, "optB88-vdW": -1.21, "BEEF-vdW": -0.57}, {"member": "R = octyl", "rev-vdW-DF2": -1.5, "r²SCAN+rVV10": -1.58, "optB88-vdW": -1.74, "BEEF-vdW": -0.97}, {"member": "R = dodecyl", "rev-vdW-DF2": -1.81, "r²SCAN+rVV10": -1.89, "optB88-vdW": -2.2, "BEEF-vdW": -1.18}, {"member": "R = octadecyl", "rev-vdW-DF2": -2.27, "r²SCAN+rVV10": -2.39, "optB88-vdW": -2.88, "BEEF-vdW": -1.4}], "agreement": {"margin": 0.1, "all methods": {"on_each_member's_sign": {"agree": 5, "disagree": 0}, "on_each_pair's_order": {"agree": 8, "disagree": 1, "too_close_to_tell": 1}}, "r²SCAN+rVV10 against rev-vdW-DF2": {"on_each_member's_sign": {"agree": 5, "disagree": 0}, "on_each_pair's_order": {"agree": 8, "disagree": 0, "too_close_to_tell": 2}, "mean_difference": -0.108, "mean_absolute_difference_as_percent_of_the_mean_size": 6.7, "mean_absolute_difference_in_changes_between_members_as_percent_of_their_mean_size": 10.6}, "optB88-vdW against rev-vdW-DF2": {"on_each_member's_sign": {"agree": 5, "disagree": 0}, "on_each_pair's_order": {"agree": 9, "disagree": 0, "too_close_to_tell": 1}, "mean_difference": -0.25, "mean_absolute_difference_as_percent_of_the_mean_size": 17.7, "mean_absolute_difference_in_changes_between_members_as_percent_of_their_mean_size": 63.8}, "BEEF-vdW against rev-vdW-DF2": {"on_each_member's_sign": {"agree": 5, "disagree": 0}, "on_each_pair's_order": {"agree": 9, "disagree": 0, "too_close_to_tell": 1}, "mean_difference": 0.636, "mean_absolute_difference_as_percent_of_the_mean_size": 39.4, "mean_absolute_difference_in_changes_between_members_as_percent_of_their_mean_size": 41.5}}}, {"quantity": "the change of work function, in eV", "methods_and_checks": ["Plane-wave PAW DFT in VASP 6.6.1, at 0 K with no vibrations. rev-vdW-DF2 relaxed the structures, and r²SCAN+rVV10, optB88-vdW and BEEF-vdW are single points on those. These calculations missed our marks against measured monolayers, as their changes of work function are off by 69 to 87%, mostly too negative, and their energies are unchecked. A second, harder search of 55 random layers found a packing over 0.1 eV lower for 3 of them, by up to 0.3 eV (16%). It moved their changes of work function, which depend strongly on the packing, by about 0.14 eV (12%) on average, and by up to 1.6 eV."], "members": [{"member": "R = butyl", "rev-vdW-DF2": -3.05, "r²SCAN+rVV10": -3.2, "optB88-vdW": -3.05, "BEEF-vdW": -3.01}, {"member": "R = phenyl", "note": "This layer is overcrowded: in rev-vdW-DF2 that of 4.36 per nm², at -1.55 eV a molecule, is lower even per area. Not every molecule has a bond to the face, going by distances. A ring has leant over, and binds the metal through its own carbons, so its values are unlike an upright layer's, which in BEEF-vdW is often the lower.", "rev-vdW-DF2": -2.93, "r²SCAN+rVV10": -3.07, "optB88-vdW": -2.89, "BEEF-vdW": -2.83}, {"member": "R = octyl", "rev-vdW-DF2": -3.07, "r²SCAN+rVV10": -3.21, "optB88-vdW": -3.07, "BEEF-vdW": -3.04}, {"member": "R = dodecyl", "rev-vdW-DF2": -3.05, "r²SCAN+rVV10": -3.19, "optB88-vdW": -3.05, "BEEF-vdW": -3.03}, {"member": "R = octadecyl", "rev-vdW-DF2": -3.08, "r²SCAN+rVV10": -3.22, "optB88-vdW": -3.08, "BEEF-vdW": -3.07}], "agreement": {"margin": 0.3, "all methods": {"on_each_member's_sign": {"agree": 5, "disagree": 0}, "on_each_pair's_order": {"agree": 0, "disagree": 0, "too_close_to_tell": 10}}, "r²SCAN+rVV10 against rev-vdW-DF2": {"on_each_member's_sign": {"agree": 5, "disagree": 0}, "on_each_pair's_order": {"agree": 0, "disagree": 0, "too_close_to_tell": 10}, "mean_difference": -0.142, "mean_absolute_difference_as_percent_of_the_mean_size": 4.7, "mean_absolute_difference_in_changes_between_members_as_percent_of_their_mean_size": null}, "optB88-vdW against rev-vdW-DF2": {"on_each_member's_sign": {"agree": 5, "disagree": 0}, "on_each_pair's_order": {"agree": 0, "disagree": 0, "too_close_to_tell": 10}, "mean_difference": 0.008, "mean_absolute_difference_as_percent_of_the_mean_size": 0.3, "mean_absolute_difference_in_changes_between_members_as_percent_of_their_mean_size": null}, "BEEF-vdW against rev-vdW-DF2": {"on_each_member's_sign": {"agree": 5, "disagree": 0}, "on_each_pair's_order": {"agree": 0, "disagree": 0, "too_close_to_tell": 10}, "mean_difference": 0.04, "mean_absolute_difference_as_percent_of_the_mean_size": 1.3, "mean_absolute_difference_in_changes_between_members_as_percent_of_their_mean_size": null}}}]}